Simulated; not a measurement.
{"series": "Ordered monolayers: R = butyl; bare monoclinic WO₃(001); 3.69 molecules per nm²", "what_changes": "the head", "about": "These values are gathered from the members' own records, and the series may have further members that aren't given here. A pair of members is compared in the methods that have both. The methods disagree on it if two put it in opposite orders, each by more than any stated margin, and it's otherwise too close to tell if one is within that margin. Signs are counted likewise. A percentage is null where the mean size is within the margin. Agreement between methods doesn't show that they're right.", "quantities": [{"quantity": "the energy of the equation, per molecule, in eV", "methods_and_checks": ["Plane-wave PAW DFT in VASP 6.6.1, at 0 K with no vibrations. rev-vdW-DF2 relaxed the structures, and r²SCAN+rVV10, optB88-vdW and BEEF-vdW are single points on those. These calculations missed our marks against measured monolayers, as their changes of work function are off by 69 to 87%, mostly too negative, and their energies are unchecked. A second, harder search of 55 random layers found a packing over 0.1 eV lower for 3 of them, by up to 0.3 eV (16%). It moved their changes of work function, which depend strongly on the packing, by about 0.14 eV (12%) on average, and by up to 1.6 eV."], "members": [{"member": "R–COOH → RCOO* + H*", "note": "Protons moved as it relaxed. In each cell the molecules have given none to the face, where by the equation they give 2. The values are of the relaxed structure.", "rev-vdW-DF2": -1.5, "r²SCAN+rVV10": -1.59, "optB88-vdW": -1.75, "BEEF-vdW": -1.06}, {"member": "R–NH₂ → RNH₂*", "rev-vdW-DF2": -1.82, "r²SCAN+rVV10": -1.9, "optB88-vdW": -2.01, "BEEF-vdW": -1.36}, {"member": "R–OH → RO* + H*", "note": "Protons moved as it relaxed. In each cell the molecules have given none to the face, where by the equation they give 2. The values are of the relaxed structure.", "rev-vdW-DF2": -1.51, "r²SCAN+rVV10": -1.59, "optB88-vdW": -1.72, "BEEF-vdW": -1.08}, {"member": "R–PO(OH)₂ → RPO₃H* + H*", "note": "Protons moved as it relaxed. In each cell the molecules have given none to the face, where by the equation they give 2. The values are of the relaxed structure.", "rev-vdW-DF2": -2.18, "r²SCAN+rVV10": -2.33, "optB88-vdW": -2.46, "BEEF-vdW": -1.46}, {"member": "R–SH → RS* + H*", "note": "Protons moved as it relaxed. In each cell the molecules have given none to the face, where by the equation they give 2. The values are of the relaxed structure.", "rev-vdW-DF2": -1.2, "r²SCAN+rVV10": -1.24, "optB88-vdW": -1.4, "BEEF-vdW": -0.8}, {"member": "R–SO₃H → RSO₃* + H*", "note": "Protons moved as it relaxed. In each cell the molecules have given 1 to the face, where by the equation they give 2. The values are of the relaxed structure.", "rev-vdW-DF2": -1.57, "r²SCAN+rVV10": -1.7, "optB88-vdW": -1.84, "BEEF-vdW": -1.02}], "agreement": {"margin": 0.1, "all methods": {"on_each_member's_sign": {"agree": 6, "disagree": 0}, "on_each_pair's_order": {"agree": 11, "disagree": 0, "too_close_to_tell": 4}}, "r²SCAN+rVV10 against rev-vdW-DF2": {"on_each_member's_sign": {"agree": 6, "disagree": 0}, "on_each_pair's_order": {"agree": 12, "disagree": 0, "too_close_to_tell": 3}, "mean_difference": -0.095, "mean_absolute_difference_as_percent_of_the_mean_size": 5.8, "mean_absolute_difference_in_changes_between_members_as_percent_of_their_mean_size": 12.0}, "optB88-vdW against rev-vdW-DF2": {"on_each_member's_sign": {"agree": 6, "disagree": 0}, "on_each_pair's_order": {"agree": 12, "disagree": 0, "too_close_to_tell": 3}, "mean_difference": -0.233, "mean_absolute_difference_as_percent_of_the_mean_size": 14.3, "mean_absolute_difference_in_changes_between_members_as_percent_of_their_mean_size": 11.8}, "BEEF-vdW against rev-vdW-DF2": {"on_each_member's_sign": {"agree": 6, "disagree": 0}, "on_each_pair's_order": {"agree": 11, "disagree": 0, "too_close_to_tell": 4}, "mean_difference": 0.5, "mean_absolute_difference_as_percent_of_the_mean_size": 30.7, "mean_absolute_difference_in_changes_between_members_as_percent_of_their_mean_size": 33.4}}}, {"quantity": "the change of work function, in eV", "methods_and_checks": ["Plane-wave PAW DFT in VASP 6.6.1, at 0 K with no vibrations. rev-vdW-DF2 relaxed the structures, and r²SCAN+rVV10, optB88-vdW and BEEF-vdW are single points on those. These calculations missed our marks against measured monolayers, as their changes of work function are off by 69 to 87%, mostly too negative, and their energies are unchecked. A second, harder search of 55 random layers found a packing over 0.1 eV lower for 3 of them, by up to 0.3 eV (16%). It moved their changes of work function, which depend strongly on the packing, by about 0.14 eV (12%) on average, and by up to 1.6 eV."], "members": [{"member": "R–COOH → RCOO* + H*", "note": "Protons moved as it relaxed. In each cell the molecules have given none to the face, where by the equation they give 2. The values are of the relaxed structure.", "rev-vdW-DF2": -1.9, "r²SCAN+rVV10": -1.94, "optB88-vdW": -1.91, "BEEF-vdW": -1.89}, {"member": "R–NH₂ → RNH₂*", "rev-vdW-DF2": -2.13, "r²SCAN+rVV10": -2.15, "optB88-vdW": -2.14, "BEEF-vdW": -2.1}, {"member": "R–OH → RO* + H*", "note": "Protons moved as it relaxed. In each cell the molecules have given none to the face, where by the equation they give 2. The values are of the relaxed structure.", "rev-vdW-DF2": -2.04, "r²SCAN+rVV10": -2.04, "optB88-vdW": -2.05, "BEEF-vdW": -2.02}, {"member": "R–PO(OH)₂ → RPO₃H* + H*", "note": "Protons moved as it relaxed. In each cell the molecules have given none to the face, where by the equation they give 2. The values are of the relaxed structure.", "rev-vdW-DF2": -1.86, "r²SCAN+rVV10": -1.89, "optB88-vdW": -1.87, "BEEF-vdW": -1.86}, {"member": "R–SH → RS* + H*", "note": "Protons moved as it relaxed. In each cell the molecules have given none to the face, where by the equation they give 2. The values are of the relaxed structure.", "rev-vdW-DF2": -1.93, "r²SCAN+rVV10": -1.95, "optB88-vdW": -1.93, "BEEF-vdW": -1.9}, {"member": "R–SO₃H → RSO₃* + H*", "note": "Protons moved as it relaxed. In each cell the molecules have given 1 to the face, where by the equation they give 2. The values are of the relaxed structure.", "rev-vdW-DF2": -1.01, "r²SCAN+rVV10": -0.97, "optB88-vdW": -1.01, "BEEF-vdW": -0.95}], "agreement": {"margin": 0.3, "all methods": {"on_each_member's_sign": {"agree": 6, "disagree": 0}, "on_each_pair's_order": {"agree": 5, "disagree": 0, "too_close_to_tell": 10}}, "r²SCAN+rVV10 against rev-vdW-DF2": {"on_each_member's_sign": {"agree": 6, "disagree": 0}, "on_each_pair's_order": {"agree": 5, "disagree": 0, "too_close_to_tell": 10}, "mean_difference": -0.0117, "mean_absolute_difference_as_percent_of_the_mean_size": 1.4, "mean_absolute_difference_in_changes_between_members_as_percent_of_their_mean_size": 7.9}, "optB88-vdW against rev-vdW-DF2": {"on_each_member's_sign": {"agree": 6, "disagree": 0}, "on_each_pair's_order": {"agree": 5, "disagree": 0, "too_close_to_tell": 10}, "mean_difference": -0.00667, "mean_absolute_difference_as_percent_of_the_mean_size": 0.4, "mean_absolute_difference_in_changes_between_members_as_percent_of_their_mean_size": 1.3}, "BEEF-vdW against rev-vdW-DF2": {"on_each_member's_sign": {"agree": 6, "disagree": 0}, "on_each_pair's_order": {"agree": 5, "disagree": 0, "too_close_to_tell": 10}, "mean_difference": 0.025, "mean_absolute_difference_as_percent_of_the_mean_size": 1.4, "mean_absolute_difference_in_changes_between_members_as_percent_of_their_mean_size": 6.0}}}]}